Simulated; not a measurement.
{"series": "Reactions of Ru(EtCp)(dmpd) in the gas: exchange at Ru–dmpd", "what_changes": "the other molecule", "about": "These values are gathered from the members' own records, and the series may have further members that aren't given here. A pair of members is compared in the methods that have both. The methods disagree on it if two put it in opposite orders, each by more than any stated margin, and it's otherwise too close to tell if one is within that margin. Signs are counted likewise. A percentage is null where the mean size is within the margin. Agreement between methods doesn't show that they're right.", "quantities": [{"quantity": "the reaction's enthalpy at 298 K, in kJ/mol", "methods_and_checks": ["Single points in def2-TZVPD in PySCF, on ωB97X-D3(BJ) structures (or in a few cases ωB97X-V's) that the learned potential OrbMol-v2 proposed, with harmonic thermal terms. Each is one reaction of free molecules in the gas, which was listed by rule, and the pair may react faster in another way. Against measurements on small molecules, ωB97M-V missed three of our five marks. Its reaction enthalpies are off by 7 kJ/mol on average (8%) in 27 cases with no transition metal, which passed, and by 20 (24%) in 14 with one, which missed. Its 16 rates of abstraction are off threefold on average, which passed. Its 12 other rates are off twentyfold, and their changes between like cases by 106%, which missed. The worst are its only two of transition metals: Ti(NMe2)4 with NH3 is ten million times too slow, for no known reason, and Fe(CO)4 with H2, which changes spin, 20,000 times too fast. Its 20 activation energies are off by 7 kJ/mol (42%), which missed. In that order CCSD(T), which lacks that Ti case, is off by 6%, 16%, elevenfold, eightfold and 21%. Four more cases have no calculated rate. Nearly all the rates are of silanes and germanes, and none is of Mo, W, Ru, Rh or Ir, nor of an exchange between centres, a silylation, an addition to an oxo or a transfer of O."], "members": [{"member": "Ru(EtCp)(dmpd) + Al(CH3)3 → Ru(EtCp)(CH3) + Al(dmpd)(CH3)2 (dmpd is 2,4-dimethylpentadienyl, C7H11) (EtCp is ethylcyclopentadienyl, C7H9)", "note": "Its own record has doubts.", "ωB97M-V": 245.6, "PW6B95-D3(BJ)": 241.1, "PBE0-D3(BJ)": 245.7, "r²SCAN-D4": 245.7}, {"member": "Ru(EtCp)(dmpd) + AlCl3 → Ru(EtCp)Cl + Al(dmpd)Cl2 (dmpd is 2,4-dimethylpentadienyl, C7H11) (EtCp is ethylcyclopentadienyl, C7H9)", "note": "Its own record has doubts.", "ωB97M-V": 169.8, "PW6B95-D3(BJ)": 159.2, "PBE0-D3(BJ)": 161.4, "r²SCAN-D4": 161.4}, {"member": "Ru(EtCp)(dmpd) + AlH3 → RuH(EtCp) + AlH2(dmpd) (dmpd is 2,4-dimethylpentadienyl, C7H11) (EtCp is ethylcyclopentadienyl, C7H9)", "note": "Its own record has doubts.", "ωB97M-V": 223.1, "PW6B95-D3(BJ)": 221.4, "PBE0-D3(BJ)": 224.5, "r²SCAN-D4": 226.2}, {"member": "Ru(EtCp)(dmpd) + CH3OH → Ru(CH3O)(EtCp) + Hdmpd (dmpd is 2,4-dimethylpentadienyl, C7H11) (EtCp is ethylcyclopentadienyl, C7H9)", "ωB97M-V": 172.2, "PW6B95-D3(BJ)": 166.4, "PBE0-D3(BJ)": 176.1, "r²SCAN-D4": 162.9}, {"member": "Ru(EtCp)(dmpd) + HCOOH → Ru(EtCp)(HCOO) + Hdmpd (dmpd is 2,4-dimethylpentadienyl, C7H11) (EtCp is ethylcyclopentadienyl, C7H9)", "note": "Its own record has doubts.", "ωB97M-V": 108.7, "PW6B95-D3(BJ)": 107.9, "PBE0-D3(BJ)": 122.0, "r²SCAN-D4": 113.3}, {"member": "Ru(EtCp)(dmpd) + HCl → Ru(EtCp)Cl + Hdmpd (dmpd is 2,4-dimethylpentadienyl, C7H11) (EtCp is ethylcyclopentadienyl, C7H9)", "ωB97M-V": 108.1, "PW6B95-D3(BJ)": 101.6, "PBE0-D3(BJ)": 110.5, "r²SCAN-D4": 108.4}, {"member": "Ru(EtCp)(dmpd) + HI → Ru(EtCp)I + Hdmpd (dmpd is 2,4-dimethylpentadienyl, C7H11) (EtCp is ethylcyclopentadienyl, C7H9)", "note": "Its own record has doubts.", "ωB97M-V": 88.3, "PW6B95-D3(BJ)": 78.7, "PBE0-D3(BJ)": 86.3, "r²SCAN-D4": 90.0}, {"member": "Ru(EtCp)(dmpd) + N2H4 → Ru(NH2NH)(EtCp) + Hdmpd (dmpd is 2,4-dimethylpentadienyl, C7H11) (EtCp is ethylcyclopentadienyl, C7H9)", "ωB97M-V": 150.6, "PW6B95-D3(BJ)": 146.3, "PBE0-D3(BJ)": 153.8, "r²SCAN-D4": 144.4}, {"member": "Ru(EtCp)(dmpd) + SiH4 → Ru(EtCp)(SiH3) + Hdmpd (dmpd is 2,4-dimethylpentadienyl, C7H11) (EtCp is ethylcyclopentadienyl, C7H9)", "note": "Its own record has doubts.", "ωB97M-V": 215.0, "PW6B95-D3(BJ)": 209.6, "PBE0-D3(BJ)": 210.0, "r²SCAN-D4": 213.0}], "agreement": {"margin": 4.0, "all methods": {"on_each_member's_sign": {"agree": 9, "disagree": 0}, "on_each_pair's_order": {"agree": 34, "disagree": 0, "too_close_to_tell": 2}}, "PW6B95-D3(BJ) against ωB97M-V": {"on_each_member's_sign": {"agree": 9, "disagree": 0}, "on_each_pair's_order": {"agree": 34, "disagree": 0, "too_close_to_tell": 2}, "mean_difference": -5.47, "mean_absolute_difference_as_percent_of_the_mean_size": 3.3, "mean_absolute_difference_in_changes_between_members_as_percent_of_their_mean_size": 5.7}, "PBE0-D3(BJ) against ωB97M-V": {"on_each_member's_sign": {"agree": 9, "disagree": 0}, "on_each_pair's_order": {"agree": 34, "disagree": 0, "too_close_to_tell": 2}, "mean_difference": 0.989, "mean_absolute_difference_as_percent_of_the_mean_size": 2.7, "mean_absolute_difference_in_changes_between_members_as_percent_of_their_mean_size": 10.4}, "r²SCAN-D4 against ωB97M-V": {"on_each_member's_sign": {"agree": 9, "disagree": 0}, "on_each_pair's_order": {"agree": 34, "disagree": 0, "too_close_to_tell": 2}, "mean_difference": -1.79, "mean_absolute_difference_as_percent_of_the_mean_size": 2.4, "mean_absolute_difference_in_changes_between_members_as_percent_of_their_mean_size": 9.0}}}, {"quantity": "the enthalpy of the fastest path's highest saddle over the free reactants at 298 K, in kJ/mol", "methods_and_checks": ["Single points in def2-TZVPD in PySCF, on ωB97X-D3(BJ) structures (or in a few cases ωB97X-V's) that the learned potential OrbMol-v2 proposed, with harmonic thermal terms. Each is one reaction of free molecules in the gas, which was listed by rule, and the pair may react faster in another way. Against measurements on small molecules, ωB97M-V missed three of our five marks. Its reaction enthalpies are off by 7 kJ/mol on average (8%) in 27 cases with no transition metal, which passed, and by 20 (24%) in 14 with one, which missed. Its 16 rates of abstraction are off threefold on average, which passed. Its 12 other rates are off twentyfold, and their changes between like cases by 106%, which missed. The worst are its only two of transition metals: Ti(NMe2)4 with NH3 is ten million times too slow, for no known reason, and Fe(CO)4 with H2, which changes spin, 20,000 times too fast. Its 20 activation energies are off by 7 kJ/mol (42%), which missed. In that order CCSD(T), which lacks that Ti case, is off by 6%, 16%, elevenfold, eightfold and 21%. Four more cases have no calculated rate. Nearly all the rates are of silanes and germanes, and none is of Mo, W, Ru, Rh or Ir, nor of an exchange between centres, a silylation, an addition to an oxo or a transfer of O."], "members": [{"member": "Ru(EtCp)(dmpd) + Al(CH3)3 → Ru(EtCp)(CH3) + Al(dmpd)(CH3)2 (dmpd is 2,4-dimethylpentadienyl, C7H11) (EtCp is ethylcyclopentadienyl, C7H9)", "note": "Its own record has doubts.", "ωB97M-V": 68.3, "PW6B95-D3(BJ)": 59.0, "PBE0-D3(BJ)": 66.0, "r²SCAN-D4": 60.6}, {"member": "Ru(EtCp)(dmpd) + AlCl3 → Ru(EtCp)Cl + Al(dmpd)Cl2 (dmpd is 2,4-dimethylpentadienyl, C7H11) (EtCp is ethylcyclopentadienyl, C7H9)", "note": "Its own record has doubts.", "ωB97M-V": -36.7, "PW6B95-D3(BJ)": -44.0, "PBE0-D3(BJ)": -38.7, "r²SCAN-D4": -38.6}, {"member": "Ru(EtCp)(dmpd) + AlH3 → RuH(EtCp) + AlH2(dmpd) (dmpd is 2,4-dimethylpentadienyl, C7H11) (EtCp is ethylcyclopentadienyl, C7H9)", "note": "Its own record has doubts.", "ωB97M-V": 14.3, "PW6B95-D3(BJ)": 2.0, "PBE0-D3(BJ)": 2.4, "r²SCAN-D4": -4.5}, {"member": "Ru(EtCp)(dmpd) + CH3OH → Ru(CH3O)(EtCp) + Hdmpd (dmpd is 2,4-dimethylpentadienyl, C7H11) (EtCp is ethylcyclopentadienyl, C7H9)", "ωB97M-V": 84.4, "PW6B95-D3(BJ)": 83.4, "PBE0-D3(BJ)": 73.8, "r²SCAN-D4": 51.2}, {"member": "Ru(EtCp)(dmpd) + HCOOH → Ru(EtCp)(HCOO) + Hdmpd (dmpd is 2,4-dimethylpentadienyl, C7H11) (EtCp is ethylcyclopentadienyl, C7H9)", "note": "Its own record has doubts.", "ωB97M-V": 65.1, "PW6B95-D3(BJ)": 68.2, "PBE0-D3(BJ)": 61.0, "r²SCAN-D4": 43.7}, {"member": "Ru(EtCp)(dmpd) + HCl → Ru(EtCp)Cl + Hdmpd (dmpd is 2,4-dimethylpentadienyl, C7H11) (EtCp is ethylcyclopentadienyl, C7H9)", "ωB97M-V": 46.7, "PW6B95-D3(BJ)": 40.7, "PBE0-D3(BJ)": 45.9, "r²SCAN-D4": 37.7}, {"member": "Ru(EtCp)(dmpd) + HI → Ru(EtCp)I + Hdmpd (dmpd is 2,4-dimethylpentadienyl, C7H11) (EtCp is ethylcyclopentadienyl, C7H9)", "note": "Its own record has doubts.", "ωB97M-V": 12.9, "PW6B95-D3(BJ)": 3.3, "PBE0-D3(BJ)": 6.7, "r²SCAN-D4": 5.4}, {"member": "Ru(EtCp)(dmpd) + N2H4 → Ru(NH2NH)(EtCp) + Hdmpd (dmpd is 2,4-dimethylpentadienyl, C7H11) (EtCp is ethylcyclopentadienyl, C7H9)", "ωB97M-V": 88.7, "PW6B95-D3(BJ)": 84.7, "PBE0-D3(BJ)": 70.1, "r²SCAN-D4": 48.0}, {"member": "Ru(EtCp)(dmpd) + SiH4 → Ru(EtCp)(SiH3) + Hdmpd (dmpd is 2,4-dimethylpentadienyl, C7H11) (EtCp is ethylcyclopentadienyl, C7H9)", "note": "Its own record has doubts.", "ωB97M-V": 28.7, "PW6B95-D3(BJ)": 30.7, "PBE0-D3(BJ)": 17.9, "r²SCAN-D4": 21.0}], "agreement": {"margin": 4.0, "all methods": {"on_each_member's_sign": {"agree": 7, "disagree": 1, "too_close_to_tell": 1}, "on_each_pair's_order": {"agree": 31, "disagree": 3, "too_close_to_tell": 2}}, "PW6B95-D3(BJ) against ωB97M-V": {"on_each_member's_sign": {"agree": 7, "disagree": 0, "too_close_to_tell": 2}, "on_each_pair's_order": {"agree": 33, "disagree": 0, "too_close_to_tell": 3}, "mean_difference": -4.93, "mean_absolute_difference_as_percent_of_the_mean_size": 12.2, "mean_absolute_difference_in_changes_between_members_as_percent_of_their_mean_size": 13.5}, "PBE0-D3(BJ) against ωB97M-V": {"on_each_member's_sign": {"agree": 8, "disagree": 0, "too_close_to_tell": 1}, "on_each_pair's_order": {"agree": 33, "disagree": 0, "too_close_to_tell": 3}, "mean_difference": -7.48, "mean_absolute_difference_as_percent_of_the_mean_size": 15.1, "mean_absolute_difference_in_changes_between_members_as_percent_of_their_mean_size": 14.5}, "r²SCAN-D4 against ωB97M-V": {"on_each_member's_sign": {"agree": 8, "disagree": 1}, "on_each_pair's_order": {"agree": 31, "disagree": 2, "too_close_to_tell": 3}, "mean_difference": -16.4, "mean_absolute_difference_as_percent_of_the_mean_size": 33.2, "mean_absolute_difference_in_changes_between_members_as_percent_of_their_mean_size": 31.5}}}]}